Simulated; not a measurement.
{"formula": "P2TeO7", "space_group": "P-1", "property": "dielectric response", "method": {"name": "r²SCAN perturbation theory, at 0 K", "program": "dft", "known_error": "In our tests against measurements, in r²SCAN, electronic permittivities of main-group and closed-shell compounds were typically 4% too high (65 crystals), and static ones under 20 were 4% off (85, mostly measured at room temperature)."}, "notes": ["The indices and the reflectance, at normal incidence, hold well below the gap and above the vibrations, and the polarisability is by Clausius and Mossotti's relation. A single permittivity is a mean over directions, and the single index and the reflectance follow from the mean electronic permittivity. The principal indices are listed lowest first, and the birefringence is their spread.", "Tensors have x along a and y in the plane of a and b, and a Born tensor is that of the atom at its site's listed position, with a row for each direction of the field. An element's sites are numbered in the structure's order.", "The listed frequencies are harmonic, at Γ and transverse, with each degenerate set given once. Stability away from Γ wasn't calculated.", "The values leave out spin–orbit coupling.", "The remaining notes are on the crystal's structure and ground state.", "The gap in r²SCAN is typically 20 to 30% too narrow, by our tests.", "With spin–orbit coupling a gap in r²SCAN is usually too narrow, so it needn't be nearer the real one than the gap without."], "caution": "The crystal's structure or ground state is in some doubt; see the notes after the results.", "values": {"static_permittivity": 10.9, "electronic_permittivity": 3.12, "ionic_permittivity": 7.82, "refractive_index": 1.77, "principal_refractive_indices": [1.665, 1.799, 1.831], "birefringence": 0.166, "reflectance_below_the_gap": 0.077, "electronic_polarisability_Å3_per_formula_unit": 13.4, "static_permittivity_tensor": [[13.1, -1.6, 1.06], [-1.6, 10.7, -3.38], [1.06, -3.38, 8.99]], "electronic_permittivity_tensor": [[3.23, -0.06, -0.04], [-0.06, 3.13, -0.28], [-0.04, -0.28, 3.0]], "born_charges_e": [{"site": "P1", "mean": 4.12, "tensor": [[4.01, -0.44, 0.96], [0.6, 4.32, -0.38], [-1.0, 0.6, 4.02]]}, {"site": "P2", "mean": 4.19, "tensor": [[4.46, -0.19, 0.98], [-0.33, 4.58, 0.49], [-0.74, -0.69, 3.51]]}, {"site": "Te", "mean": 5.29, "tensor": [[6.01, -0.16, -0.79], [-0.45, 5.15, -1.37], [0.44, -1.35, 4.72]]}, {"site": "O1", "mean": -1.74, "tensor": [[-1.17, 0.01, -0.11], [-0.03, -1.6, 0.5], [0.14, 0.81, -2.46]]}, {"site": "O2", "mean": -1.95, "tensor": [[-2.56, -0.99, 0.44], [-1.2, -1.88, 0.72], [0.69, 0.48, -1.41]]}, {"site": "O3", "mean": -2.05, "tensor": [[-2.81, 1.79, -0.42], [1.42, -2.23, 0.31], [-0.35, 0.49, -1.12]]}, {"site": "O4", "mean": -1.99, "tensor": [[-1.15, 0.34, 0.09], [0.3, -3.18, -1.13], [0.46, -0.81, -1.63]]}, {"site": "O5", "mean": -1.82, "tensor": [[-1.23, 0.03, 0.1], [-0.09, -0.96, 0.07], [0.42, -0.48, -3.27]]}, {"site": "O6", "mean": -2.0, "tensor": [[-2.66, 1.29, -1.06], [1.26, -1.94, 0.8], [-0.53, 0.4, -1.41]]}, {"site": "O7", "mean": -2.04, "tensor": [[-2.9, -1.67, -0.2], [-1.49, -2.25, -0.03], [0.45, 0.54, -0.95]]}], "infrared_active_frequencies_cm-1": [85, 133, 160, 174, 194, 232, 255, 261, 290, 337, 341, 398, 417, 443, 465, 529, 556, 575, 618, 729, 908, 951, 1017, 1027, 1071, 1105, 1239], "permittivity_that_each_adds": [0.22, 1.16, 1.03, 1.23, 1.06, 0.28, 0.85, 0.13, 0.12, 0.0, 0.03, 0.02, 0.12, 0.06, 0.32, 0.03, 0.02, 0.04, 0.02, 0.04, 0.35, 0.3, 0.11, 0.03, 0.1, 0.1, 0.04], "other_optical_frequencies_cm-1": [69, 94, 108, 116, 143, 180, 187, 197, 230, 246, 259, 310, 343, 391, 413, 424, 456, 504, 517, 560, 597, 627, 754, 891, 954, 989, 1035, 1070, 1095, 1209], "highest_polar_longitudinal_frequency_cm-1": 1288}, "structure": {"cell": {"a": 4.981, "b": 6.706, "c": 8.3, "alpha": 79.11, "beta": 90.04, "gamma": 94.66}, "sites": [["P", "2i", 0.2577, 0.1721, 0.1196], ["P", "2i", 0.1944, 0.4915, 0.2999], ["Te", "2i", 0.2673, 0.1612, 0.7282], ["O", "2i", 0.0906, 0.3243, 0.4332], ["O", "2i", 0.04, 0.8917, 0.8764], ["O", "2i", -0.0105, 0.6368, 0.2163], ["O", "2i", 0.2996, 0.3997, 0.147], ["O", "2i", 0.3922, 0.1876, 0.9486], ["O", "2i", 0.412, 1.038, 0.2496], ["O", "2i", 0.4466, 0.6158, 0.3477]], "relaxed_in": "r²SCAN", "starting_structure": "a guess, made by putting other elements into another crystal's structure, and relaxing or resizing it with learned potentials"}, "ground_state": {"method": "r²SCAN", "program": "dft", "energy_above_hull_meV_per_atom": 0, "magnetic_order": "none"}, "notes_on_the_results": {"notes": ["Light that passes straight through the layers has indices of 1.754 and 1.804, which differ by 0.050.", "For a field straight across the layers the static permittivity is 8.99. Of the 7.82 that the ions add to the mean permittivity, 1.23 comes from the vibration at 174 cm⁻¹ (kinetic energy 61% O and 30% Te), 1.16 from that at 133 cm⁻¹ (80% O and 14% Te) and 1.06 from that at 194 cm⁻¹ (63% O, 26% Te and 11% P). The lowest vibration that adds 0.1 or more is at 85 cm⁻¹ (90% O), and adds 0.22. The polar vibrations' mean frequency, weighted by what each adds and taken over inverse squares, is 184 cm⁻¹.", "The lowest optical vibration's kinetic energy is 50% O, 39% Te and 10% P, and the highest one's 59% O and 41% P.", "The structure's symmetry forbids piezoelectricity.", "The remaining notes are on the crystal's structure and ground state.", "The crystal's relaxation moved far from the starting structure."]}, "run_times": {"this_property": ["r²SCAN DFPT Γ-point phonons, permittivity and Born charges with their ground state (20 atoms, 36 k-points, further k-points of its own for the field's response): 26 s on 16 vCPUs (AMD EPYC)."]}}